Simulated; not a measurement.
{"series": "The slip by 1/6[1 1 -2] on (1 1 1), in the glide set in zinc-blende GaAs, by biaxial strain", "what_changes": "the biaxial strain", "about": "These values are gathered from the members' own records, and the series may have further members that aren't given here. A pair of members is compared in the methods that have both. The methods disagree on it if two put it in opposite orders, each by more than any stated margin, and it's otherwise too close to tell if one is within that margin. Signs are counted likewise. A percentage is null where the mean size is within the margin. Agreement between methods doesn't show that they're right.", "quantities": [{"quantity": "the highest energy on the straight path, in mJ/m²", "methods_and_checks": [{"for": ["−2% of biaxial strain", "+2% of biaxial strain"], "about": "r²SCAN relaxed a member in our DFT code, with plane waves and PAW, and any other functional is a single point on that structure, scaled to its own volume but for HSE06 and TASK. The strain lies in the fault's plane, and the crystal is free along the normal. The energy of slip hasn't been checked against measurements. The effect of strain or of carriers hasn't been checked against measurements."}, {"for": ["none"], "about": "r²SCAN relaxed a member in our DFT code, with plane waves and PAW, and any other functional is a single point on that structure, scaled to its own volume but for HSE06 and TASK. The energy of slip hasn't been checked against measurements."}], "members": [{"member": "−2% of biaxial strain", "r2SCAN": 1436.0, "HSE06": 1443.0, "PBEsol": 1375.0, "LDA": 1443.0, "r2SCAN in VASP": 1442.0}, {"member": "none", "r2SCAN": 1332.0, "HSE06": 1341.0, "PBEsol": 1292.0, "LDA": 1358.0}, {"member": "+2% of biaxial strain", "r2SCAN": 1223.0, "HSE06": 1244.0, "PBEsol": 1191.0, "LDA": 1253.0}], "agreement": {"margin": 5.0, "all methods": {"on_each_member's_sign": {"agree": 3, "disagree": 0}, "on_each_pair's_order": {"agree": 3, "disagree": 0}}, "HSE06 against r2SCAN": {"on_each_member's_sign": {"agree": 3, "disagree": 0}, "on_each_pair's_order": {"agree": 3, "disagree": 0}, "mean_difference": 12.3, "mean_absolute_difference_as_percent_of_the_mean_size": 0.9, "mean_absolute_difference_in_changes_between_members_as_percent_of_their_mean_size": 6.6}, "PBEsol against r2SCAN": {"on_each_member's_sign": {"agree": 3, "disagree": 0}, "on_each_pair's_order": {"agree": 3, "disagree": 0}, "mean_difference": -44.3, "mean_absolute_difference_as_percent_of_the_mean_size": 3.3, "mean_absolute_difference_in_changes_between_members_as_percent_of_their_mean_size": 13.6}, "LDA against r2SCAN": {"on_each_member's_sign": {"agree": 3, "disagree": 0}, "on_each_pair's_order": {"agree": 3, "disagree": 0}, "mean_difference": 21.0, "mean_absolute_difference_as_percent_of_the_mean_size": 1.6, "mean_absolute_difference_in_changes_between_members_as_percent_of_their_mean_size": 10.8}}}]}